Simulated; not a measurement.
{"film": "amorphous Ga–Zn oxide (Ga:Zn = 2:1)", "defect": "an added N₂ molecule", "series": "N₂ molecules in amorphous Ga–Zn oxide (Ga:Zn = 2:1), from site to site", "method": "Plane-wave PAW DFT in our DFT code, at the one k-point (¼, ¼, ¼) and at the film's own fixed lattice. r²SCAN found the structures, with the middle of a smooth cutoff at 330 eV in the searches and then at 540 eV. HSE06, DD-PBE0 and HISS are single points at those structures, at 510 eV. DD-PBE0 has 1/ε∞ = 0.313 of exact exchange, by the film's calculated ε∞, and HISS is a double range-separated hybrid. An even number of electrons was relaxed without spin, and then tested for a lower magnetic state in r²SCAN, but not in the hybrids. \"HSE06, relaxed\" is no single point, but has each structure converged again in HSE06. At each charge DFT relaxed starting structures about the site. Where a first round of those gave a form of the wanted sort, with an even number of electrons, a learned potential proposed more. The lowest form of that sort was taken, which needn't be the lowest in the cell. Where hops were searched, it then settled, step by step, into any lower minimum that it reaches with its charge kept, either over less than 0.2 eV or, if that minimum is no hop away, by a way no higher than its lowest hop. The film wasn't annealed about it. Only whole, neutral N₂ was searched. The first starts lay within about 3.5 Å of the chosen O, and were followed wherever they relaxed to. No dispersion correction was added, which would lower a molecule's energy in the film. Its turning and rattling are treated as harmonic vibrations, which is crude in a wide void. A hop moves the defect by over 1.5 Å, or changes which anions are bonded to each other. It keeps its charge all the way, and in r²SCAN has a barrier back of at least 0.15 eV. Ways on which the charge leaves for a band weren't aimed at, and don't count. A hop may only cross the void that it's in, and leaving that can take several times as much, so the lowest doesn't show how mobile it is. It starts beside its cell's widest void, so the barriers to leaving that are probably higher than those between narrower places. A hop's barrier is r²SCAN's highest saddle over the start, with no zero-point energy or correction for images. Where it has several, those within 0.1 eV of that one were tested too, and some lower ones, as where its prefactor is large. Its rate adds the waiting time over any of them that lengthens the wait by a quarter or more in some method. An untested one may still be the slowest. A rate is along that one way, and counts no time in any minimum but the start. A hop's end may fall further. A single hop may be undone, so these aren't the activation energies of diffusion. Climbing-image nudged elastic bands (NEBs) ran towards the likeliest neighbouring minima. A saddle was sought at each hump, and any that converged was relaxed down both sides, until saddles, or NEBs with no hump, joined the two ends, or a few rounds had run. The lowest hops found are given, with each sort of end in turn. Rates are from harmonic transition-state theory with quantum modes and no thermal expansion, times Skodje and Truhlar's tunnelling factor for a parabolic barrier. A prefactor is one saddle's rate divided by exp(−barrier/kT), so it includes the zero-point energy, which the barrier leaves out. Every method's rate has r²SCAN's prefactor, in which any other mode within 15 cm⁻¹ of zero counts as 15. The modes are the whole cell's, at the lower cutoff. Structures and charges are r²SCAN's. A way that was still unjoined after a few rounds of NEBs was dropped, unless those put it under every joined hop, in which case more were run. In, Ga and Zn count as bonded to O, F or N within 2.65, 2.35 and 2.5 Å, and to Cl within 0.35 more. Two anions are bonded within 2.1 Å, or 2.3 with Cl. A metal's count of O leaves out an added O₂. Its bond to O is broken or made if it passes that length by 0.15 Å on both sides.", "film's_making": "The film is modelled by 8 cubic, periodic and stoichiometric cells of 168 atoms, with no surface and no hydrogen of their own. A learned potential cooled each from a melt, at 10 K/ps from 1,900 to 700 K, at no pressure. r²SCAN relaxed the cells to zero pressure, though a cube keeps a shear stress of about 1 GPa, and aged them: it put a vacancy (neutral, and +2) or a proton at each O, or a hydride beside each metal atom, relaxed, undid that and relaxed again, and kept any form that was over 0.04 eV lower with no O–O or metal–metal bond. A wider search can still find lower ones. A sputtered or ALD film isn't made so, and its structure may differ.", "known_errors": "At 14 sites of seven such defects in two compositions, r²SCAN's search was repeated with about twice the starts and paths. Two, of F and Cl in an O's place, found lower starts and hadn't ended. Of the others' 14 lowest barriers, eight stayed within 0.05 eV, and six fell, by 3 to 23%, so a lower hop is often missed. Converged again in cells four times as large, in r²SCAN at the lower cutoff, 13 barriers moved by 0.06 eV (root mean square; 4% of their mean), and one of them by about 20%. Another, which moves 26 atoms, didn't converge there. At the same structures, 94 r²SCAN barriers, none of them O₂'s, differed in VASP by 0.05 eV (root mean square; 4% of their mean), and the oxide ion's by 9%. Against the RPA at the same structures, 131 barriers of F, Cl, N₂ and the oxide ion differed by 8% in r²SCAN, 4% in HSE06, 5% in DD-PBE0 and 14% in HISS (root mean squares, over their mean of 1.3 eV). These defects' prefactors weren't tested, and nor was the harmonic approximation.", "lab_check": "We know of no measured barrier or rate that is surely this defect's, so these values are unchecked.", "cell": {"atoms": "Ga48 Zn24 O96", "side_Å": 12.9, "film's_density_g/cm³": 5.08}, "site": "cell 7, site 84, an O that was chosen beside its cell's widest void", "charges": [{"charge": "0", "start": {"it_is": "an N₂ molecule", "bonds": ["N–N at 1.093 Å"], "its_anions": [{"atom": "N", "its_metals_(and_how_many_O_each_has)": "none", "Bader_charge_e": -0.02}, {"atom": "N", "its_metals_(and_how_many_O_each_has)": "none", "Bader_charge_e": -0.03}]}, "search": "12 relaxations at neighbouring places, 12 NEBs and 9 saddles, some of which may be the same", "hops": [{"hop": "N₂ moves to another place", "its_move_Å": 5.5, "saddles_on_the_way": 2, "film's_change": {"furthest_move": "N by 5.92 Å", "move_over_0.5_Å": "2 N, 3 Ga, 9 O and 2 Zn", "bonds_broken": "2 Ga–O", "bonds_made": "3 Ga–O and 4 Zn–O"}, "saddle": {"its_unstable_mode_moves_most": "N", "bonds": ["N–N at 1.096 Å"], "its_anions": [{"atom": "N", "its_metals_(and_how_many_O_each_has)": "none", "Bader_charge_e": -0.03}, {"atom": "N", "its_metals_(and_how_many_O_each_has)": "none", "Bader_charge_e": -0.04}], "atoms_within_3.5_Å_of_the_moving_N_xyz": "N 0.00 0.00 0.00; N -0.13 -0.62 -0.90; O 1.94 -1.72 0.79; O -0.82 -1.66 2.04; Zn 0.93 2.22 -1.38; O -2.77 -0.20 0.20; O 2.50 1.21 -0.33; O -0.98 1.73 -1.98; Ga 0.32 -2.71 0.93; Ga -2.45 1.17 -1.07; Ga 2.93 -0.56 -0.34; O 1.26 0.68 -2.77; Ga -2.47 -0.73 1.92; O -0.36 -3.29 -0.70", "imaginary_wavenumber_cm⁻¹": 57}, "end": {"it_is": "an N₂ molecule", "bonds": ["N–N at 1.095 Å"], "its_anions": [{"atom": "N", "its_metals_(and_how_many_O_each_has)": "none", "Bader_charge_e": -0.06}, {"atom": "N", "its_metals_(and_how_many_O_each_has)": "none", "Bader_charge_e": -0.03}]}, "end_over_the_start_eV": {"r²SCAN": 1.44, "HSE06": 1.64, "DD-PBE0": 1.74, "HISS": 2.01, "HSE06, relaxed": 1.64}, "barrier_eV": {"r²SCAN": 1.7, "HSE06": 1.9, "DD-PBE0": 2.0, "HISS": 2.28, "HSE06, relaxed": 1.91}, "barrier's_range_across_methods": {"eV": 0.58, "percent_of_their_mean": 30}, "zero-point_change_eV": -0.11, "rates": {"100 °C": {"prefactor_THz": 19.0, "log10_of_the_rate_per_second": {"r²SCAN": -9.7, "HSE06": -12.4, "DD-PBE0": -13.7, "HISS": -17.5, "HSE06, relaxed": -12.5}, "range_in_decades": 7.8}, "250 °C": {"prefactor_THz": 10.0, "log10_of_the_rate_per_second": {"r²SCAN": -3.4, "HSE06": -5.3, "DD-PBE0": -6.2, "HISS": -9.0, "HSE06, relaxed": -5.4}, "range_in_decades": 5.6}, "400 °C": {"prefactor_THz": 8.0, "log10_of_the_rate_per_second": {"r²SCAN": 0.2, "HSE06": -1.3, "DD-PBE0": -2.1, "HISS": -4.2, "HSE06, relaxed": -1.4}, "range_in_decades": 4.3}}, "notes": ["Much of the cell rearranges on the way, so its barrier and prefactor may depend strongly on the cell's size."]}], "barriers_of_the_other_hops_that_were_found,_in_r²SCAN_at_the_lower_cutoff_eV": [2.2, 2.34, 2.34]}], "note_on_the_runs": "A run of rough relaxations has up to four, with the time of all and the steps of the longest.", "run_times": ["rough r²SCAN relaxations of a search, in our DFT code, 3 runs (170 atoms): 683 to 822 s each on 4 vCPUs (AMD EPYC 9755).", "rough r²SCAN bands, with their saddles and descents, in our DFT code, 12 runs (170 atoms): 331 to 9,348 s each on 4 vCPUs (AMD EPYC, AMD EPYC 9755, Intel Xeon).", "r²SCAN saddle search and single point, in our DFT code (170 atoms): 306 s on 8 vCPUs (AMD EPYC 9755).", "single points in HSE06, DD-PBE0, HISS, with the search for lower states, in our DFT code, 2 runs (170 atoms): 38 to 50 s each on one H100.", "HSE06 saddle search and single point, in our DFT code (170 atoms): 29 s on one H100.", "r²SCAN relaxation and single point, in our DFT code (170 atoms): 260 s on 8 vCPUs (AMD EPYC 9755).", "HSE06 relaxation and single point, in our DFT code (170 atoms): 23 s on one H100.", "the whole cell's rough r²SCAN force constants, by finite differences, in our DFT code, 2 runs (170 atoms): 205 to 214 s each on one H100."]}